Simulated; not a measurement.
{"material": "P4₁2₁2 TeO₂(110) on C2/c MgGeO₃(11-1)", "family": "junctions of semiconductors and insulators", "design": {"substrate": "MgGeO3", "film": "TeO2", "fit": 1}, "method": "One abrupt interface between two stoichiometric slabs in vacuum, at 0 K, with the film strained to the substrate. Indices are on the axes of each space group's standard setting. Each crystal was relaxed beforehand in r²SCAN+rVV10 in VASP. The learned potential PET-MAD ranked its faces and endings, and with D3 chose the arrangement, and but for magnetic metals and some other magnets set the film's thinning and inner displacements and each slab's far face, which DFT holds as they are. r²SCAN+rVV10 in our DFT code (PAW, 480 eV, dipole correction) relaxed up to 6 Å on each side of the interface, and the same atoms of each slab alone, for up to three pairs of endings. The values are those of the pair with the highest work of separation less the cost of its two cuts, which is the potential's less what the bare slabs gain in DFT. Band edges are those of the unstrained bulk crystals in HSE06, plus any spin–orbit shift from r²SCAN in VASP, lined up by the atoms' potentials in each slab's middle, and followed to the interface along any field there.", "check_against_measurements": {"summary": "The valence offsets were compared with published measurements on 103 pairs, whatever face was measured, and the conduction offsets on 40, many of them derived from measured gaps. They were 0.91 and 0.93 eV off (root mean square). Half of the valence offsets were within 0.38 eV, but 19 missed by over 1 eV, and the worst by 3.9 eV. Sorted afterwards, those with a face that is said to be made neutral by a partly filled plane, or with a warning of a field, did no better than predicting no change, and those with a gap of over 6 eV were about 1.2 eV off. The work and the dipole are unchecked. About a fifth of the library was added after this comparison: most of its magnets, ordered alloys and semimetals, every crystal of over 24 atoms, and those with Pr, Nd or a noble gas.", "properties": {"valence offset": {"bar": "missed, with a mean error in a change of 0.92 eV, against a bar of 0.35 and 1.76 for predicting no change", "least_change_taken_as_resolved": "0.95 eV"}, "conduction offset": {"bar": "missed, with a mean error in a change of 0.70 eV, against a bar of 0.35 and 1.42 for predicting no change", "least_change_taken_as_resolved": "0.95 eV"}}}, "warnings": ["Nothing tests how far the two crystals would react in time, or whether this interface could be grown. Other faces, endings or oxygen contents can give very different values."], "caution": "Some of these results are doubtful; see the notes after them.", "substrate": {"formula": "MgGeO3", "space_group": "C2/c", "lattice_lengths_A": [9.559, 8.865, 5.145], "face": "(11-1)", "cells_in_the_ending": 1, "outer_planes_before_relaxing": "GeO, MgO at 0.7 Å, GeO₂ at 1.3 Å, O₂ at 1.9 Å (the cut goes through a plane of Ge₂O₂, and leaves it partly filled, with GeO)", "on_the_relaxed_bare_face": "each element's outermost atom lies at a depth of 0.0 Å for O, 0.5 Å for Mg and 0.7 Å for Ge", "hse06_gap_eV": 4.59, "r2scan_rvv10_gap_without_spin_orbit_coupling_eV": 3.4, "spin_orbit_coupling_included": true, "bare_ionisation_energy_eV": 8.29, "bare_electron_affinity_eV": 3.7}, "film": {"formula": "TeO2", "space_group": "P4_12_12", "lattice_lengths_A": [4.776, 4.776, 7.6], "face": "(110)", "cells_in_the_ending": 1, "outer_planes_before_relaxing": "O, Te₂ at 0.5 Å, O at 0.8 Å, O₂ at 1.7 Å (the cut goes through a plane of TeO₂, and leaves it partly filled, with O)", "on_the_relaxed_bare_face": "each element's outermost atom lies at a depth of 0.0 Å for O and 0.9 Å for Te", "note": "The lattice lengths are the unstrained crystal's, and the bare levels the strained film's.", "hse06_gap_eV": 4.13, "r2scan_rvv10_gap_without_spin_orbit_coupling_eV": 3.46, "spin_orbit_coupling_included": true, "bare_ionisation_energy_eV": 6.68, "bare_electron_affinity_eV": 2.55}, "fit": "1 cell of TeO₂(110) on 1 of MgGeO₃(11-1), with [1-10] along [1-10], in 50.5 Å² and 172 atoms; the film is strained by +2.2% and −3.8% in the plane and −0.8% along its normal", "values": {"valence_offset_eV": 0.54, "conduction_offset_eV": 0.08, "work_of_separation_J_per_m2": 1.35, "shortest_distance_across_A": 1.78, "interface_dipole_eV": -1.07, "alignment": "between types I and II, as the two conduction edges are nearly level"}, "standard_errors": {}, "definitions": {"valence_offset_eV": "The film's valence edge less the substrate's.", "conduction_offset_eV": "The film's conduction edge less the substrate's.", "work_of_separation_J_per_m2": "The energy to part the interface into two relaxed slabs, with the film still strained.", "shortest_distance_across_A": "The shortest distance between an atom of the substrate and one of the film.", "interface_dipole_eV": "How far joining raises the film's levels against the substrate's, from where a common vacuum level puts them."}, "search": ["the learned potential PET-MAD, with D3's dispersion, relaxed 32 placings of 2 pairs of endings, and has a work of separation of 1.33 J/m² for this one", "MgGeO₃ ends, before relaxing and in one cell of its face, in GeO, MgO at 0.7 Å, GeO₂ at 1.3 Å, O₂ at 1.9 Å (the cut goes through a plane of Ge₂O₂, and leaves it partly filled, with GeO)", "TeO₂ ends, before relaxing and in one cell of its face, in O, Te₂ at 0.5 Å, O at 0.8 Å, O₂ at 1.7 Å (the cut goes through a plane of TeO₂, and leaves it partly filled, with O)", "TeO₂ is chiral, and the search may have laid it in either hand"], "other_endings": ["in the same DFT with TeO₂ ending in Te₂, O₂ at 0.4 Å, O₂ at 1.3 Å, O₂ at 2.0 Å (the cut goes through a plane of Te₄, and leaves it partly filled, with Te₂), which ranks 0.21 J/m² behind: valence offset +0.10 eV, conduction offset −0.36 eV, dipole −1.97 eV and work of separation 1.07 J/m², with a bare ionisation energy of 6.22 eV for TeO₂ and O–Ge nearest across (its joined cell's furthest atom, of O, moved 1.66 Å; less sure, for a field in a slab, a rearranged joined cell and the start of a reaction or of mixing)"], "bonding": "shortest distance across 1.78 Å (O–Ge, the film's atom first); contacts within 1.17 times their covalent radii and 0.7 Å of both atoms' shortest: O–Ge 2.0 per nm² at 1.78 Å, O–Mg 2.0 per nm² at 2.02 Å, Te–O 4.0 per nm² at 2.14–2.26 Å", "structure": {"cell_A": [[6.518, 0.0, 0.0], [0.194, 7.746, 0.0], [0.0, 0.0, 56.0]], "symbols": "O Ge O Mg O O Ge O O Mg Mg O O Ge O O Mg O O Ge Ge O O Mg O O Ge O O Mg Mg O O Ge O O Mg O O Ge Ge O O Mg O O Ge O O Mg Mg O O Ge O O Mg O O Ge Ge O O Mg O O Ge O O Mg Mg O O Ge O O Mg O O Ge Ge O O Mg O O Ge O O Mg Mg O O Ge O O Mg O Ge O O Te Te O O O O O O O Te Te Te Te O O O O O O O O Te Te Te Te O O O O O O O O Te Te Te Te O O O O O O O O Te Te Te Te O O O O O O O O Te Te Te Te O O O O O O O Te Te O", "substrate_atoms": 100, "positions_from_the_learned_potential_A": [[1.68, 5.55, 6.85], [1.19, 3.92, 7.57], [2.55, 3.04, 7.0], [4.29, 3.78, 7.34], [6.07, 4.42, 7.4], [3.2, 0.27, 7.4], [2.7, 6.55, 7.82], [0.54, 2.02, 8.25], [3.96, 5.46, 8.37], [5.9, 6.15, 8.55], [2.56, 1.68, 8.52], [4.33, 2.67, 9.01], [1.45, 6.85, 9.13], [5.74, 1.67, 9.34], [5.25, 0.05, 9.59], [1.73, 4.05, 9.49], [3.77, 4.41, 10.08], [5.75, 5.1, 10.32], [2.49, 1.11, 10.62], [0.5, 4.01, 10.75], [1.96, 7.21, 10.79], [6.37, 2.36, 10.94], [3.24, 6.09, 11.19], [5.23, 6.8, 11.39], [0.62, 7.35, 11.84], [3.63, 3.45, 11.8], [3.27, 1.82, 12.08], [1.03, 4.45, 12.41], [4.48, 0.65, 12.55], [6.46, 1.31, 12.79], [3.06, 4.98, 12.95], [5.03, 5.64, 13.19], [1.97, 1.84, 13.33], [6.24, 4.48, 13.66], [5.79, 2.84, 13.91], [2.57, 6.67, 13.95], [4.47, 7.27, 14.32], [6.27, 0.19, 14.55], [3.16, 3.95, 14.85], [1.21, 6.83, 14.97], [2.46, 2.29, 15.01], [0.51, 5.17, 15.13], [3.74, 1.18, 15.44], [5.72, 1.84, 15.67], [1.1, 2.45, 16.04], [4.4, 6.27, 16.08], [3.96, 4.64, 16.33], [1.71, 7.28, 16.65], [5.17, 3.48, 16.79], [0.62, 4.13, 17.03], [3.55, 0.06, 17.2], [5.52, 0.72, 17.44], [2.65, 4.66, 17.58], [0.41, 7.3, 17.9], [6.48, 5.67, 18.15], [3.06, 1.75, 18.19], [4.96, 2.35, 18.56], [0.43, 3.02, 18.79], [3.85, 6.77, 19.1], [1.71, 1.91, 19.22], [3.15, 5.11, 19.26], [1.0, 0.25, 19.38], [4.42, 4.0, 19.68], [6.41, 4.67, 19.91], [1.79, 5.27, 20.28], [4.89, 1.35, 20.32], [4.64, 7.46, 20.57], [2.2, 2.36, 20.9], [5.85, 6.3, 21.04], [1.31, 6.96, 21.28], [4.23, 2.89, 21.44], [6.21, 3.54, 21.68], [3.33, 7.49, 21.82], [0.89, 2.38, 22.14], [0.46, 0.75, 22.39], [3.75, 4.59, 22.43], [5.64, 5.15, 22.85], [1.1, 5.84, 23.06], [4.39, 1.86, 23.33], [2.38, 4.73, 23.44], [3.65, 0.24, 23.48], [1.7, 3.08, 23.6], [5.1, 6.86, 23.96], [0.56, 7.52, 24.16], [2.3, 0.27, 24.52], [5.54, 4.18, 24.66], [5.05, 2.54, 24.94], [2.86, 5.2, 25.12], [6.36, 1.4, 25.31], [1.91, 2.0, 25.44], [4.86, 5.81, 25.65], [0.33, 6.37, 26.03], [3.75, 2.4, 26.06], [1.58, 5.22, 26.36], [1.13, 3.55, 26.59], [4.59, 7.19, 27.21], [6.14, 0.41, 27.08], [1.71, 0.71, 27.44], [3.08, 7.28, 28.06], [2.46, 5.65, 27.82], [4.09, 5.44, 49.15], [2.58, 6.1, 48.44], [4.96, 0.64, 48.34], [3.07, 0.2, 48.1], [6.0, 7.18, 47.2], [4.94, 2.17, 47.28], [1.84, 2.96, 46.46], [2.77, 5.82, 46.54], [0.26, 5.04, 45.75], [4.25, 4.05, 45.43], [2.19, 4.34, 45.32], [5.65, 6.42, 45.16], [5.36, 2.56, 45.21], [2.14, 0.62, 45.01], [4.14, 1.17, 44.78], [0.15, 0.05, 44.65], [2.83, 6.97, 43.81], [1.72, 2.03, 43.81], [5.2, 2.97, 43.12], [5.96, 5.84, 43.18], [3.56, 4.89, 42.2], [1.05, 3.99, 42.21], [5.56, 4.44, 41.96], [2.46, 6.39, 41.8], [2.15, 2.49, 41.81], [5.46, 0.56, 41.64], [0.96, 1.07, 41.38], [3.45, 0.06, 41.36], [6.08, 6.87, 40.47], [5.07, 2.02, 40.49], [1.91, 2.98, 39.77], [2.68, 5.91, 39.76], [0.3, 4.89, 38.85], [4.31, 3.99, 38.86], [2.31, 4.44, 38.61], [5.72, 6.39, 38.45], [5.41, 2.49, 38.46], [2.2, 0.56, 38.29], [4.22, 1.07, 38.03], [0.2, 0.06, 38.02], [2.82, 6.87, 37.12], [1.81, 2.02, 37.14], [5.17, 2.98, 36.42], [5.94, 5.91, 36.41], [3.56, 4.89, 35.5], [1.05, 3.99, 35.51], [5.56, 4.44, 35.26], [2.46, 6.39, 35.1], [2.15, 2.49, 35.11], [5.46, 0.56, 34.94], [0.96, 1.07, 34.68], [3.45, 0.06, 34.67], [6.11, 7.07, 33.6], [5.07, 2.13, 33.91], [1.66, 2.99, 33.09], [2.49, 5.9, 33.03], [6.59, 4.81, 32.06], [4.1, 3.97, 32.43], [2.12, 4.4, 31.93], [5.48, 6.29, 31.57], [5.09, 2.45, 31.88], [1.9, 0.47, 31.35], [3.78, 1.1, 31.84], [0.29, 7.32, 30.67], [3.02, 7.5, 29.82], [1.35, 2.05, 30.48], [4.3, 2.85, 29.95], [4.84, 5.52, 29.81], [0.48, 4.22, 29.24], [5.16, 3.97, 28.7], [1.5, 2.68, 28.51], [6.22, 2.06, 28.25]], "relaxed_positions_A": [[1.68, 5.55, 6.85], [1.19, 3.92, 7.57], [2.55, 3.04, 7.0], [4.29, 3.78, 7.34], [6.07, 4.42, 7.4], [3.2, 0.27, 7.4], [2.7, 6.55, 7.82], [0.54, 2.02, 8.25], [3.96, 5.46, 8.37], [5.9, 6.15, 8.55], [2.56, 1.68, 8.52], [4.33, 2.67, 9.01], [1.45, 6.85, 9.13], [5.74, 1.67, 9.34], [5.25, 0.05, 9.59], [1.73, 4.05, 9.49], [3.77, 4.41, 10.08], [5.75, 5.1, 10.32], [2.49, 1.11, 10.62], [0.5, 4.01, 10.75], [1.96, 7.21, 10.79], [6.37, 2.36, 10.94], [3.24, 6.09, 11.19], [5.23, 6.8, 11.39], [0.62, 7.35, 11.84], [3.63, 3.45, 11.8], [3.27, 1.82, 12.08], [1.03, 4.45, 12.41], [4.48, 0.65, 12.55], [6.46, 1.31, 12.79], [3.06, 4.98, 12.95], [5.03, 5.64, 13.19], [1.97, 1.84, 13.33], [6.24, 4.48, 13.66], [5.79, 2.84, 13.91], [2.57, 6.67, 13.95], [4.47, 7.27, 14.32], [6.27, 0.19, 14.55], [3.16, 3.95, 14.85], [1.21, 6.83, 14.97], [2.46, 2.29, 15.01], [0.51, 5.17, 15.13], [3.74, 1.18, 15.44], [5.72, 1.84, 15.67], [1.1, 2.45, 16.04], [4.4, 6.27, 16.08], [3.96, 4.64, 16.33], [1.71, 7.28, 16.65], [5.17, 3.48, 16.79], [0.62, 4.13, 17.03], [3.55, 0.06, 17.2], [5.52, 0.72, 17.44], [2.65, 4.66, 17.58], [0.41, 7.3, 17.9], [6.48, 5.67, 18.15], [3.06, 1.75, 18.19], [4.96, 2.35, 18.56], [0.43, 3.02, 18.79], [3.85, 6.77, 19.1], [1.71, 1.91, 19.22], [3.15, 5.11, 19.26], [1.0, 0.25, 19.38], [4.42, 4.0, 19.68], [6.41, 4.67, 19.91], [1.79, 5.27, 20.28], [4.89, 1.35, 20.32], [4.64, 7.46, 20.57], [2.2, 2.36, 20.9], [5.85, 6.3, 21.04], [1.31, 6.96, 21.28], [4.23, 2.89, 21.44], [6.21, 3.54, 21.68], [3.33, 7.49, 21.82], [0.89, 2.38, 22.15], [0.47, 0.75, 22.4], [3.75, 4.59, 22.43], [5.65, 5.16, 22.85], [1.1, 5.83, 23.05], [4.39, 1.86, 23.33], [2.38, 4.73, 23.44], [3.66, 0.24, 23.48], [1.7, 3.07, 23.6], [5.1, 6.86, 23.96], [0.57, 7.52, 24.16], [2.3, 0.27, 24.52], [5.55, 4.18, 24.67], [5.05, 2.54, 24.95], [2.86, 5.19, 25.11], [6.37, 1.4, 25.32], [1.91, 1.98, 25.47], [4.86, 5.81, 25.65], [0.33, 6.37, 26.03], [3.76, 2.4, 26.06], [1.58, 5.22, 26.36], [1.14, 3.54, 26.6], [4.59, 7.19, 27.23], [6.14, 0.42, 27.09], [1.71, 0.71, 27.44], [3.08, 7.28, 28.07], [2.47, 5.64, 27.81], [4.04, 5.43, 49.15], [2.53, 6.09, 48.44], [4.91, 0.63, 48.34], [3.01, 0.19, 48.11], [5.95, 7.17, 47.21], [4.89, 2.16, 47.28], [1.79, 2.95, 46.46], [2.72, 5.81, 46.54], [0.21, 5.03, 45.76], [4.2, 4.04, 45.43], [2.14, 4.33, 45.32], [5.6, 6.41, 45.17], [5.31, 2.55, 45.21], [2.09, 0.61, 45.02], [4.09, 1.16, 44.78], [0.1, 0.04, 44.65], [2.78, 6.96, 43.81], [1.67, 2.02, 43.81], [5.15, 2.96, 43.12], [5.91, 5.83, 43.18], [3.51, 4.88, 42.2], [1.0, 3.98, 42.22], [5.51, 4.43, 41.97], [2.41, 6.38, 41.8], [2.1, 2.48, 41.81], [5.41, 0.55, 41.64], [0.91, 1.06, 41.38], [3.4, 0.05, 41.37], [6.02, 6.86, 40.48], [5.02, 2.01, 40.49], [1.86, 2.97, 39.78], [2.63, 5.9, 39.76], [0.25, 4.88, 38.85], [4.26, 3.98, 38.87], [2.26, 4.43, 38.62], [5.67, 6.38, 38.46], [5.36, 2.48, 38.46], [2.15, 0.55, 38.3], [4.17, 1.06, 38.03], [0.14, 0.05, 38.02], [2.77, 6.86, 37.13], [1.76, 2.01, 37.14], [5.12, 2.97, 36.43], [5.89, 5.9, 36.41], [3.51, 4.88, 35.5], [1.0, 3.98, 35.52], [5.51, 4.43, 35.27], [2.41, 6.38, 35.11], [2.1, 2.48, 35.11], [5.41, 0.55, 34.95], [0.91, 1.06, 34.68], [3.4, 0.05, 34.67], [6.06, 7.04, 33.63], [5.03, 2.09, 33.89], [1.64, 2.98, 33.09], [2.47, 5.9, 33.02], [6.58, 4.83, 32.06], [4.07, 3.95, 32.42], [2.09, 4.39, 31.93], [5.46, 6.3, 31.61], [5.08, 2.46, 31.88], [1.89, 0.47, 31.36], [3.8, 1.08, 31.78], [0.24, 7.39, 30.75], [2.95, 7.44, 29.84], [1.37, 2.05, 30.48], [4.31, 2.9, 29.94], [4.88, 5.56, 29.8], [0.49, 4.23, 29.23], [5.16, 4.01, 28.71], [1.49, 2.68, 28.52], [6.23, 2.06, 28.26]], "largest_force_eV_per_A": 0.062}, "notes_on_the_results": {"warnings": ["MgGeO₃'s bare levels, and so the dipole, are those of its partly filled plane, and may be far from a real surface's. So may the line-up, where the crystals hardly bond.", "Alone, the slab of TeO₂ carries a field, by which its bare levels were moved 0.13 eV.", "TeO₂'s bare levels, and so the dipole, are those of its partly filled plane, and may be far from a real surface's. So may the line-up, where the crystals hardly bond.", "The joined cell has rearranged, moving an atom of O in TeO₂ by 1.6 Å, and another search could end elsewhere."]}, "run_times": ["structure search with the learned potential PET-MAD and D3 (172 atoms): 733 s on 16 vCPUs (AMD EPYC).", "r²SCAN+rVV10 potentials and edges of a bulk crystal in our DFT code, 2 runs (12 to 20 atoms): 5 to 7 s each on 16 vCPUs (AMD EPYC).", "HSE06 band edges of a bulk crystal in our DFT code, 2 runs (12 to 20 atoms): 10 s each on 16 vCPUs (AMD EPYC).", "r²SCAN+rVV10 relaxation of a slab in our DFT code, 5 runs (72 to 172 atoms): 91 to 593 s each on 16 vCPUs (AMD EPYC, Intel Xeon).", "r²SCAN+rVV10 single point of a slab in our DFT code, 5 runs (72 to 172 atoms): 54 to 241 s each on 16 vCPUs (AMD EPYC)."]}